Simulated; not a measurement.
{"title": "Ordered monolayers of R–NH₂ (R = phenyl) on bare rutile TiO₂(110)", "method": "Plane-wave PAW DFT in VASP 6.6.1, at 0 K with no vibrations. rev-vdW-DF2 relaxed the structures, and r²SCAN+rVV10, optB88-vdW and BEEF-vdW are single points on those. The three vdW-DFs use VASP's recommended PAW datasets at 500 eV, and r²SCAN+rVV10 harder ones at 600 eV. The single points have real-space projectors, a dipole correction and on a metal a finer mesh of k-points than the relaxations. Smearing is Gaussian, of 0.15 eV on a metal and otherwise 0.03, and energies are extrapolated to none. At each density, rigid molecules with extended chains were packed from random starts, the learned potential PET-MAD-S with D3 relaxed and varied the best of those, and DFT relaxed the lowest few. The free molecule is the lowest of up to four conformers, with its chain extended. A second search on the potential began from the lowest arrangements of the heads and their protons that it had found with ethyl tails.", "known_errors": "This kind of calculation missed our marks against measured monolayers, each of which was compared at its measured density, or else at the one with the lowest energy per molecule. For 33 layers the change of work function was off by 0.5 to 0.6 eV (69 to 87%, by the functional), mostly too negative, which is about as poor as guessing one value. Only 8 of those were measured from a clean face, and there rev-vdW-DF2 was off by 0.4 eV (56%). The tilts of 22 were off by 23° (109%), mostly too large. The thicknesses of 13 were off by 18%, and the densities of 18 by 19%, both mostly too small. The energies are unchecked. A second, harder search of 55 random layers found a packing over 0.1 eV lower for 3 of them, by up to 0.3 eV (16%). It moved their changes of work function, which depend strongly on the packing, by about 0.14 eV (12%) on average, and by up to 1.6 eV. Finer k-points moved 16 layers' energies by at most 0.02 eV (0.3% on average). The layer is a perfect crystal with at most three molecules in its cell, on a flat face. So small a cell can space the heads unevenly, which overstates a layer's crowding. A real layer has disordered chains, domains and pinholes, and may rebuild the face, as thiolates do on Cu, Ag and Au by binding adatoms. The search started from the stated form of the head, with acidic protons free to move, so another form may be lower. No barrier to forming the layer, or to its falling apart, was calculated. The energies leave out the entropy that a gas loses on binding, and any solvent, so they don't by themselves say which density forms. ", "face": {"name": "bare rutile TiO₂(110)", "made": "The slab was cut from the bulk crystal, with 3 trilayers, of which the lowest is held. Its back has split water, which stands in for the crystal below. It keeps the lattice constants of r²SCAN+rVV10, and was relaxed again in each layer's own cell.", "caveat": "Binding on this face swings with the number of layers. On the bare slab, split water is bound about 0.1 eV (8%) more strongly than the mean for six and seven layers, and NH₃ within 2% of it. The slab's highest filled level lies in its lower half, about 0.3 eV inside the upper half's gap."}, "molecule": {"formula": "C₆H₇N", "smiles": "Nc1ccccc1", "R": "phenyl"}, "equation": "R–NH₂ → RNH₂*", "notation": "* marks what is on the face, and a negative energy is downhill from the clean face and the gas. A tilt is from the face's normal, and the thickness runs from the clean face's highest atom to each molecule's highest, both other than H, and is averaged over the cell's molecules. The change of work function is that of the vacuum level over the face, against that under the slab. It leaves out band bending.", "layers": [{"molecules_per_nm²": 5.23, "area_per_molecule_Å²": 19.1, "molecules_in_the_cell": 2, "k_points": "3×3", "energy_of_the_equation_per_molecule_eV": {"rev-vdW-DF2": -1.1, "r²SCAN+rVV10": -1.19, "optB88-vdW": -1.31, "BEEF-vdW": -0.84}, "energy_per_area_in_rev-vdW-DF2_eV_per_nm²": -5.7, "change_of_work_function_eV": {"rev-vdW-DF2": -0.63, "r²SCAN+rVV10": -0.64, "optB88-vdW": -0.64, "BEEF-vdW": -0.61}, "tilt_of_each_tail_degrees": [57, 57], "thickness_Å": 5.1, "each_molecule's_bonds_to_the_face_Å": ["none", "N–Ti 2.32"], "packings_relaxed_with_the_potential": 236, "DFT's_other_packings_above_it_eV_per_molecule": [0.07, 0.15, 0.22], "notes_on_the_results": {"doubts": ["Not every molecule has a bond to the face, going by distances."]}}, {"molecules_per_nm²": 3.49, "area_per_molecule_Å²": 28.7, "molecules_in_the_cell": 2, "k_points": "2×3", "energy_of_the_equation_per_molecule_eV": {"rev-vdW-DF2": -1.41, "r²SCAN+rVV10": -1.55, "optB88-vdW": -1.63, "BEEF-vdW": -0.99}, "energy_per_area_in_rev-vdW-DF2_eV_per_nm²": -4.9, "change_of_work_function_eV": {"rev-vdW-DF2": -1.84, "r²SCAN+rVV10": -1.87, "optB88-vdW": -1.85, "BEEF-vdW": -1.81}, "tilt_of_each_tail_degrees": [49, 36], "thickness_Å": 4.0, "each_molecule's_bonds_to_the_face_Å": ["N–Ti 2.28", "N–Ti 2.44"], "packings_relaxed_with_the_potential": 236, "DFT's_other_packings_above_it_eV_per_molecule": [0.02, 0.17]}, {"molecules_per_nm²": 2.61, "area_per_molecule_Å²": 38.3, "molecules_in_the_cell": 1, "k_points": "3×3", "energy_of_the_equation_per_molecule_eV": {"rev-vdW-DF2": -1.58, "r²SCAN+rVV10": -1.73, "optB88-vdW": -1.8, "BEEF-vdW": -1.15}, "energy_per_area_in_rev-vdW-DF2_eV_per_nm²": -4.1, "change_of_work_function_eV": {"rev-vdW-DF2": -1.44, "r²SCAN+rVV10": -1.45, "optB88-vdW": -1.45, "BEEF-vdW": -1.41}, "tilt_of_each_tail_degrees": [57], "thickness_Å": 3.2, "each_molecule's_bonds_to_the_face_Å": ["N–Ti 2.32"], "packings_relaxed_with_the_potential": 215, "DFT's_other_packings_above_it_eV_per_molecule": [0.0]}], "between_the_densities": {"molecules_per_nm²_with_the_lowest_energy_per_molecule": {"rev-vdW-DF2": 2.61, "r²SCAN+rVV10": 2.61, "optB88-vdW": 2.61, "BEEF-vdW": 2.61}, "one_density_is_within_0.05_eV_of_the_lowest_in_every_method": true, "energy_of_each_added_molecule_eV": {"from 2.61 to 3.49 per nm²": {"rev-vdW-DF2": -0.9, "r²SCAN+rVV10": -1.0, "optB88-vdW": -1.1, "BEEF-vdW": -0.5}, "from 3.49 to 5.23 per nm²": {"rev-vdW-DF2": -0.5, "r²SCAN+rVV10": -0.5, "optB88-vdW": -0.7, "BEEF-vdW": -0.5}}, "note": "An added molecule's energy is a small difference between two layers, which magnifies their errors several times."}, "structure_of_one_layer": {"molecules_per_nm²": 3.49, "cell_Å": [[-8.591, 1.743, 0.0], [1.449, -6.973, 0.0], [0.0, 0.0, 36.0]], "atoms_Å": ["O -8.49 1.58 1.39 held", "H -6.45 -4.73 1.00 held", "O -4.30 0.87 2.00 held", "H -3.32 -5.46 1.43 held", "Ti -4.76 -3.49 3.27 held", "Ti -1.66 -5.23 3.27 held", "O -1.94 0.15 3.27 held", "O -2.82 -3.64 3.27 held", "O -4.30 0.87 4.54 held", "O -8.58 1.71 5.32", "Ti -4.27 0.85 6.68", "Ti -3.53 -2.62 6.47", "O -2.40 -4.21 6.59", "O -0.88 -6.28 6.57", "O -8.57 1.75 7.89", "O -4.25 0.82 8.56", "Ti -8.53 1.75 9.79", "Ti -1.63 -5.25 10.03", "O -1.88 0.10 10.04", "O -2.84 -3.66 9.96", "O -4.26 0.83 11.14", "O -4.66 -3.65 1.39 held", "H -4.07 -2.98 1.00 held", "O -0.47 -4.36 2.00 held", "H -0.94 -3.72 1.43 held", "Ti -2.38 -1.74 3.27 held", "Ti 0.72 -3.49 3.27 held", "O -6.70 -3.33 3.27 held", "O -0.44 -1.90 3.27 held", "O -0.47 -4.36 4.54 held", "O -4.73 -3.51 5.31", "Ti -0.44 -4.38 6.69", "Ti -1.16 -0.89 6.59", "O -0.02 -2.47 6.60", "O -7.09 -2.79 6.55", "O -4.75 -3.48 7.83", "O -0.43 -4.40 8.57", "Ti -4.72 -3.50 9.61", "Ti -7.84 -1.76 10.02", "O -6.63 -3.37 10.01", "O -0.44 -1.90 9.96", "O -0.46 -4.36 11.15", "O -2.28 -1.90 1.39 held", "H -1.69 -1.24 1.00 held", "O -6.68 -0.87 2.00 held", "H -7.15 -0.23 1.43 held", "Ti 0.00 0.00 3.27 held", "Ti -5.49 0.00 3.27 held", "O -4.32 -1.59 3.27 held", "O -5.20 -5.38 3.27 held", "O -6.68 -0.87 4.54 held", "O -2.34 -1.75 5.33", "Ti -6.65 -0.90 6.68", "Ti -5.95 -4.39 6.48", "O -6.23 1.02 6.59", "O -4.71 -1.05 6.55", "O -2.38 -1.75 7.91", "O -6.65 -0.92 8.56", "Ti -2.34 -1.75 9.78", "Ti -5.45 -0.03 10.00", "O -4.31 -1.66 9.99", "O -5.15 -5.36 9.89", "O -6.69 -0.83 11.14", "N -8.27 1.58 12.05", "C -7.45 2.39 12.89", "C -7.88 3.68 13.24", "C -7.14 4.42 14.17", "C -5.98 3.89 14.74", "C -5.54 2.62 14.35", "C -6.26 1.87 13.42", "H -7.96 0.60 12.08", "H -9.25 1.62 12.38", "H -8.79 4.08 12.80", "H -7.47 5.42 14.44", "H -5.41 4.47 15.47", "H -4.62 2.21 14.77", "H -5.93 0.88 13.12", "N -2.70 -2.07 12.17", "C -2.08 -1.56 13.35", "C -2.43 -0.29 13.83", "C -1.79 0.21 14.96", "C -0.81 -0.54 15.62", "C -0.46 -1.80 15.13", "C -1.09 -2.32 13.99", "H -2.65 -3.09 12.14", "H -3.68 -1.78 12.12", "H -3.18 0.29 13.29", "H -2.05 1.21 15.33", "H -0.30 -0.13 16.49", "H 0.31 -2.39 15.63", "H -0.81 -3.30 13.59"]}, "run_times": ["rev-vdW-DF2 relaxation of a molecule in VASP, with the learned potential PET-MAD-S choosing the steps (14 atoms): 173 s on 32 vCPUs (AMD EPYC).", "single points of a molecule in VASP, in rev-vdW-DF2, optB88-vdW, BEEF-vdW (14 atoms): 214 s on 32 vCPUs (AMD EPYC).", "single points of a molecule in VASP, in r²SCAN+rVV10 (14 atoms): 139 s on 32 vCPUs (AMD EPYC).", "search over packings with the learned potential PET-MAD-S and D3, 12 runs (62 to 91 atoms): 299 to 623 s each on 32 vCPUs (AMD EPYC, Intel Xeon).", "rev-vdW-DF2 relaxation in VASP, with the learned potential PET-MAD-S choosing the steps, 12 runs (56 to 91 atoms): 327 to 1,224 s each on 32 vCPUs (AMD EPYC, Intel Xeon).", "rev-vdW-DF2 relaxation in VASP, with the learned potential PET-MAD-S choosing the steps, 4 runs (42 atoms): 567 to 1,037 s each on 16 vCPUs (AMD EPYC, Intel Xeon).", "single points in VASP, in rev-vdW-DF2, optB88-vdW, BEEF-vdW, 4 runs (56 to 91 atoms): 313 to 512 s each on 32 vCPUs (AMD EPYC, Intel Xeon).", "single points in VASP, in r²SCAN+rVV10, 6 runs (42 to 91 atoms): 685 to 1,684 s each on 32 vCPUs (AMD EPYC, Intel Xeon).", "single points in VASP, in rev-vdW-DF2, with spin, 3 runs (56 to 91 atoms): 256 to 707 s each on 32 vCPUs (AMD EPYC).", "single points in VASP, in rev-vdW-DF2, optB88-vdW, BEEF-vdW, 2 runs (42 atoms): 516 to 570 s each on 16 vCPUs (AMD EPYC).", "search over packings with the learned potential PET-MAD-S and D3, 6 runs (52 to 56 atoms): 216 to 303 s each on 16 vCPUs (AMD EPYC, Intel Xeon)."]}